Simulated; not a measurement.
{"formula": "Ti2SiP3", "space_group": "P-4m2", "property": "orbital make-up of the electronic states", "method": {"name": "r²SCAN, with Löwdin's projections of the states", "program": "our DFT code", "known_error": "In our tests on 61 crystals, our DFT code and VASP agreed within 0.05 eV on a centre and 1 point on a share nine times in ten, but another choice of orbitals often changes a share by 10 to 60% of itself, and typically moves a centre by 0.1 eV, or by 0.3 for an early metal's d and 0.7 for a metal's p."}, "notes": ["Our DFT code projects the states on free atoms' orbitals, made orthogonal by Löwdin's method, and our own script averages over energy, so counts and shares are approximate.", "A shell's centre is the mean energy of the middle 80% of its filled states, over all its element's atoms, and its marks are the means around their 10% and 90% points. Its count includes its share of the bonds, so a formally empty shell has one too.", "Energies are from the Fermi level, and states are counted down to −17 eV. A shell may have gaps between its marks, so its centre is a mean and needn't be a level. Weight in a distant band can pull a mark far out, and the centre too.", "Densities of states are of both spins, and are converged to about 5%, except beside narrow peaks and in dips. Those at the Fermi level are averaged over about 0.1 eV, so beside a steep edge they take in its tail.", "The rest of the states lies in shells that aren't named, such as most elements' outer s, or in no orbital, as between the atoms. Most metals' empty p shells aren't projected on, so their neighbours' counts and shares take in part of that weight."], "structure": {"cell": {"a": 3.358, "c": 7.626}, "sites": [["Ti", "2g", 0, 0.5, 0.2654], ["Si", "1a", 0, 0, 0], ["P", "1b", 0.5, 0.5, 0], ["P", "2g", 0, 0.5, 0.6064]], "relaxed_in": "r²SCAN", "starting_structure": "a guess, made by putting other elements into a structure that a learned potential had relaxed, and scaling its cell"}, "values": {"filled_shells": {"Ti 3d": {"electrons_per_atom": 3.0, "centre_eV": -2.39, "lower_mark_eV": -7.1, "upper_mark_eV": -0.6}, "Si 3p": {"electrons_per_atom": 2.8, "centre_eV": null, "lower_mark_eV": null, "upper_mark_eV": -1.3}, "P 3p": {"electrons_per_atom": 3.6, "centre_eV": -3.88, "lower_mark_eV": -8.2, "upper_mark_eV": -1.4}}, "states_at_the_fermi_level_per_eV_per_atom": 0.26, "mean_states_per_eV_per_atom_in_ranges_from_the_fermi_level": {"−1.5 to 0 eV": 0.41, "−0.3 to 0 eV": 0.27, "0 to 0.3 eV": 0.25, "0 to 1.5 eV": 0.31}, "shares_at_the_fermi_level_percent": {"Ti 3d": 58, "P 3p": 26, "Si 3p": 6, "the rest": 10}, "states_at_the_fermi_level_per_eV_per_atom_of_its_element": {"Ti 3d": 0.46, "Si 3p": 0.096, "P 3p": 0.14}}, "ground_state": {"method": "r²SCAN", "program": "our DFT code", "energy_above_hull_meV_per_atom": 112, "magnetic_order": "none"}, "notes_on_the_results": {"notes": ["Part of Si 3p lies far down, among the s bands, which pull its lower mark down to −12.5 eV, and can pull its centre too, which comes out at −5.01 eV, so neither is given as a value.", "Within 1.5 eV of the Fermi level the density of states, per eV and atom and averaged over about 0.1 eV, is highest (0.79) at the lower end of that range. Within 1.5 eV of the Fermi level it is lowest (0.22) at +0.25 eV."]}, "run_times": {"this_property": ["Our DFT code, r²SCAN single point with density of states (6 atoms, 605 k-points, 3,600-point k-mesh for the density of states): 35 s on 4 vCPUs (AMD EPYC)."]}}